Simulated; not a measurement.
{"series": "Adsorption of the methylaluminium chlorides on Si(100)-(2×1), with one Br on each dimer atom", "what_changes": "the number of Cl", "about": "These values are gathered from the members' own records, and the series may have further members that aren't given here. A pair of members is compared in the methods that have both. The methods disagree on it if two put it in opposite orders, each by more than any stated margin, and it's otherwise too close to tell if one is within that margin. Signs are counted likewise. A percentage is null where the mean size is within the margin. Agreement between methods doesn't show that they're right.", "quantities": [{"quantity": "adsorption energy, in eV", "methods_and_checks": ["Plane-wave PAW DFT, with one adsorbate in a periodic slab's cell. A learned potential proposed the poses, r²SCAN+rVV10 relaxed the best, and the other functionals took its lowest structure, which they relaxed again on metals and left as it was elsewhere, so another form may be lower in them. Each value is for the lowest structure found in which the adsorbate stays whole, counted from the clean slab and the free adsorbate, and is negative for binding. A member that reacted in every start, or in effect in its lowest structure, is missing. Reactions weren't searched for and no barrier was calculated, so a member with no remark on a lower product may be only metastable too. Members can also differ in their cell, as each one's coverage shows, and unlike surfaces in their slab's thickness and in how fully they're ended."], "members": [{"member": "AlMe3", "note": "0.8 per nm²; Al partly bonded to the surface's Br at 3.06 Å; counted from the monomer, though its vapour can be largely dimers; the search also met a lower product of a reaction, at -1.48 eV in r²SCAN+rVV10; its class is unchecked against measurements", "r²SCAN+rVV10": -0.44, "rev-vdW-DF2": -0.38, "RPBE-D3": -0.38, "HSE06-D3": -0.5, "ωB97M-V": -0.48}, {"member": "AlMe2Cl", "note": "0.8 per nm²; Al partly bonded to the surface's Br at 3.01 Å; counted from the monomer, though its vapour can be largely dimers; the search also met a lower product of a reaction, at -1.33 eV in r²SCAN+rVV10; its class is unchecked against measurements", "r²SCAN+rVV10": -0.46, "rev-vdW-DF2": -0.4, "RPBE-D3": -0.38, "HSE06-D3": -0.52, "ωB97M-V": -0.49}, {"member": "AlCl3", "note": "0.8 per nm²; Al bonded to the surface's Br at 2.71 Å; counted from the monomer, though its vapour can be largely dimers; its class is unchecked against measurements", "r²SCAN+rVV10": -0.53, "rev-vdW-DF2": -0.46, "RPBE-D3": -0.41, "HSE06-D3": -0.64, "ωB97M-V": -0.55}], "agreement": {"margin": 0.05, "all methods": {"on_each_member's_sign": {"agree": 3, "disagree": 0}, "on_each_pair's_order": {"agree": 0, "disagree": 0, "too_close_to_tell": 3}}, "rev-vdW-DF2 against r²SCAN+rVV10": {"on_each_member's_sign": {"agree": 3, "disagree": 0}, "on_each_pair's_order": {"agree": 2, "disagree": 0, "too_close_to_tell": 1}, "mean_difference": 0.0633, "mean_absolute_difference_as_percent_of_the_mean_size": 13.3, "mean_absolute_difference_in_changes_between_members_as_percent_of_their_mean_size": 11.1}, "RPBE-D3 against r²SCAN+rVV10": {"on_each_member's_sign": {"agree": 3, "disagree": 0}, "on_each_pair's_order": {"agree": 0, "disagree": 0, "too_close_to_tell": 3}, "mean_difference": 0.0867, "mean_absolute_difference_as_percent_of_the_mean_size": 18.2, "mean_absolute_difference_in_changes_between_members_as_percent_of_their_mean_size": 66.7}, "HSE06-D3 against r²SCAN+rVV10": {"on_each_member's_sign": {"agree": 3, "disagree": 0}, "on_each_pair's_order": {"agree": 2, "disagree": 0, "too_close_to_tell": 1}, "mean_difference": -0.0767, "mean_absolute_difference_as_percent_of_the_mean_size": 16.1, "mean_absolute_difference_in_changes_between_members_as_percent_of_their_mean_size": 55.6}, "ωB97M-V against r²SCAN+rVV10": {"on_each_member's_sign": {"agree": 3, "disagree": 0}, "on_each_pair's_order": {"agree": 2, "disagree": 0, "too_close_to_tell": 1}, "mean_difference": -0.03, "mean_absolute_difference_as_percent_of_the_mean_size": 6.3, "mean_absolute_difference_in_changes_between_members_as_percent_of_their_mean_size": 22.2}}}]}